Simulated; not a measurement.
{"material": "F-43m SiGe(110) on P6₃cm GdInO₃(11-20)", "family": "junctions of semiconductors and insulators", "design": {"substrate": "GdInO3", "film": "SiGe", "fit": 1}, "method": "One abrupt interface between two stoichiometric slabs in vacuum, at 0 K, with the film strained to the substrate. Indices are on the axes of each space group's standard setting. Each crystal was relaxed beforehand in r²SCAN+rVV10 in VASP. The learned potential PET-MAD ranked its faces and endings, and with D3 chose the arrangement, and but for magnetic metals and some other magnets set the film's thinning and inner displacements and each slab's far face, which DFT holds as they are. r²SCAN+rVV10 in our DFT code (PAW, 480 eV, dipole correction) relaxed up to 6 Å on each side of the interface, and the same atoms of each slab alone, for up to three pairs of endings. The values are those of the pair with the highest work of separation less the cost of its two cuts, which is the potential's less what the bare slabs gain in DFT. Band edges are those of the unstrained bulk crystals in HSE06, plus any spin–orbit shift from r²SCAN in VASP, lined up by the atoms' potentials in each slab's middle, and followed to the interface along any field there.", "check_against_measurements": {"summary": "The valence offsets were compared with published measurements on 103 pairs, whatever face was measured, and the conduction offsets on 40, many of them derived from measured gaps. They were 0.91 and 0.93 eV off (root mean square). Half of the valence offsets were within 0.38 eV, but 19 missed by over 1 eV, and the worst by 3.9 eV. Sorted afterwards, those with a face that is said to be made neutral by a partly filled plane, or with a warning of a field, did no better than predicting no change, and those with a gap of over 6 eV were about 1.2 eV off. The work and the dipole are unchecked. About a fifth of the library was added after this comparison: most of its magnets, ordered alloys and semimetals, every crystal of over 24 atoms, and those with Pr, Nd or a noble gas.", "properties": {"valence offset": {"bar": "missed, with a mean error in a change of 0.92 eV, against a bar of 0.35 and 1.76 for predicting no change", "least_change_taken_as_resolved": "0.95 eV"}, "conduction offset": {"bar": "missed, with a mean error in a change of 0.70 eV, against a bar of 0.35 and 1.42 for predicting no change", "least_change_taken_as_resolved": "0.95 eV"}}}, "known_limit": "Where our DFT code holds a lanthanide's 4f shell in the core, it uses pslibrary's PAW files with an added f projector. That projector was set by agreement with VASP, so a repeat in VASP isn't wholly independent. Our DFT code often warns that a k-mesh, which is shifted off Γ, lacks the crystal's symmetry. For 107 bulk crystals with that warning, the HSE06 gaps were within 0.1 eV of VASP's. Its effect on the slabs is untested.", "warnings": ["The 4f electrons of Gd are held in the core, as for a trivalent atom, by pslibrary's PAW files with an added f projector that was set by agreement with VASP.", "Only those faces of GdInO₃ that have small cells were tried, so it may have one of lower energy.", "Nothing tests how far the two crystals would react in time, or whether this interface could be grown. Other faces, endings or oxygen contents can give very different values."], "caution": "Some of these results are doubtful; see the notes after them.", "substrate": {"formula": "GdInO3", "space_group": "P6_3cm", "lattice_lengths_A": [6.323, 6.323, 12.297], "face": "(11-20)", "cells_in_the_ending": 1, "outer_planes_before_relaxing": "In₃O₅, O at 0.4 Å, Gd₆O₆ at 1.2 Å, In₃O₅ at 2.3 Å", "on_the_relaxed_bare_face": "each element's outermost atom lies at a depth of 0.0 Å for O, 0.3 Å for In and 1.2 Å for Gd", "hse06_gap_eV": 3.54, "r2scan_rvv10_gap_without_spin_orbit_coupling_eV": 2.57, "spin_orbit_coupling_included": true, "bare_ionisation_energy_eV": 6.81, "bare_electron_affinity_eV": 3.27}, "film": {"formula": "SiGe", "space_group": "F-43m", "lattice_lengths_A": [5.53, 5.53, 5.53], "face": "(110)", "cells_in_the_ending": 1, "outer_planes_before_relaxing": "SiGe, SiGe at 2.0 Å", "on_the_relaxed_bare_face": "each element's outermost atom lies at a depth of 0.0 Å for Ge and 0.7 Å for Si", "note": "The lattice lengths are the unstrained crystal's, and the bare levels the strained film's.", "hse06_gap_eV": 1.01, "r2scan_rvv10_gap_without_spin_orbit_coupling_eV": 0.72, "spin_orbit_coupling_included": true, "bare_ionisation_energy_eV": 5.14, "bare_electron_affinity_eV": 4.13}, "fit": "6 cells of SiGe(110) on 1 of GdInO₃(11-20), with [001] along [1-100], in 134.7 Å² and 336 atoms; the film is strained by +4.8% and −1.0% in the plane and −0.5% along its normal", "values": {"valence_offset_eV": 2.67, "conduction_offset_eV": 0.14, "work_of_separation_J_per_m2": 1.46, "shortest_distance_across_A": 1.64, "interface_dipole_eV": 1.0, "alignment": "between types I and II, as the two conduction edges are nearly level"}, "standard_errors": {}, "definitions": {"valence_offset_eV": "The film's valence edge less the substrate's.", "conduction_offset_eV": "The film's conduction edge less the substrate's.", "work_of_separation_J_per_m2": "The energy to part the interface into two relaxed slabs, with the film still strained.", "shortest_distance_across_A": "The shortest distance between an atom of the substrate and one of the film.", "interface_dipole_eV": "How far joining raises the film's levels against the substrate's, from where a common vacuum level puts them."}, "search": ["the learned potential PET-MAD, with D3's dispersion, relaxed 32 placings, and has a work of separation of 1.49 J/m² for this one", "GdInO₃ ends, before relaxing and in one cell of its face, in In₃O₅, O at 0.4 Å, Gd₆O₆ at 1.2 Å, In₃O₅ at 2.3 Å", "SiGe ends, before relaxing and in one cell of its face, in SiGe, SiGe at 2.0 Å", "the far face of SiGe, away from the interface, is capped with hydrogen, which the count of atoms includes", "the potential has no spin, and was given Y in place of Gd"], "other_endings": [], "bonding": "shortest distance across 1.64 Å (Si–O, the film's atom first); contacts within 1.17 times their covalent radii and 0.7 Å of both atoms' shortest: Si–O 3.0 per nm² at 1.64–1.72 Å, Ge–In 2.2 per nm² at 2.51–2.69 Å, Ge–Gd 4.5 per nm² at 3.11–3.68 Å", "structure": {"cell_A": [[10.952, 0.0, 0.0], [0.0, 12.297, 0.0], [0.0, 0.0, 56.0]], "symbols": "O O O In In In O O O Gd Gd Gd Gd Gd Gd O O O O O O O O O In In In O O O O O O In In In O O O Gd Gd Gd Gd Gd Gd O O O O O O O O O In In In O O O O O O In In In O O O Gd Gd Gd Gd Gd Gd O O O O O O O O O In In In O O O O O O In In In O O O Gd Gd Gd Gd Gd Gd O O O O O O O O O In In In O O O O O O In In In O O O Gd Gd Gd Gd Gd Gd O O O O O O O O O In In In O O O O O O In In In O O O Gd Gd Gd Gd Gd Gd O O O O O O O O O In In In O O O Ge Si Ge Si Ge Si Ge Si Ge Si Ge Si Ge Si Ge Si Ge Si Ge Si Ge Si Ge Si H H Ge Si Ge Si Ge Si Ge Si Ge Si Ge Si Ge Si Ge Si Ge Si Ge Si Ge Si Ge Si H H Ge Si Ge Si Ge Si Ge Si Ge Si Ge Si Ge Si Ge Si Ge Si Ge Si Ge Si Ge Si H H Ge Si Ge Si Ge Si Ge Si Ge Si Ge Si Ge Si Ge Si Ge Si Ge Si Ge Si Ge Si H H Ge Si Ge Si Ge Si Ge Si Ge Si Ge Si Ge Si Ge Si Ge Si Ge Si Ge Si Ge Si H H Ge Si Ge Si Ge Si Ge Si Ge Si Ge Si Ge Si Ge Si Ge Si Ge Si Ge Si Ge Si H H", "substrate_atoms": 180, "positions_from_the_learned_potential_A": [[0.0, 7.53, 6.75], [7.44, 11.44, 6.89], [3.52, 11.44, 6.89], [7.31, 9.43, 7.01], [3.65, 9.43, 7.01], [0.0, 9.55, 7.0], [7.19, 7.41, 6.93], [3.77, 7.41, 6.93], [0.0, 11.55, 7.04], [5.48, 12.14, 8.04], [5.48, 6.19, 7.96], [1.87, 0.41, 8.0], [9.17, 6.72, 8.0], [9.09, 0.41, 8.0], [1.79, 6.72, 7.99], [5.48, 3.89, 7.96], [5.48, 9.77, 8.04], [1.84, 2.77, 7.93], [9.14, 9.14, 8.03], [9.12, 2.77, 7.93], [1.82, 9.14, 8.03], [0.0, 5.42, 8.7], [3.88, 1.17, 8.85], [7.08, 1.17, 8.85], [0.0, 3.27, 8.8], [3.65, 3.32, 8.81], [7.31, 3.32, 8.81], [3.41, 5.46, 8.98], [7.54, 5.46, 8.98], [0.0, 1.11, 9.11], [5.48, 7.32, 9.85], [2.02, 11.57, 9.94], [8.94, 11.57, 9.93], [1.83, 9.49, 10.08], [9.12, 9.49, 10.08], [5.48, 9.43, 10.1], [1.65, 7.37, 10.12], [9.31, 7.37, 10.12], [5.48, 11.51, 10.22], [0.0, 0.02, 11.04], [0.0, 6.08, 11.03], [7.3, 0.5, 11.04], [3.64, 6.53, 11.04], [3.66, 0.5, 11.04], [7.32, 6.53, 11.03], [0.0, 3.68, 10.98], [0.0, 9.89, 11.04], [7.3, 3.0, 10.99], [3.65, 9.08, 11.05], [3.65, 3.0, 10.99], [7.31, 9.08, 11.05], [5.48, 5.39, 11.88], [9.28, 1.22, 11.97], [1.67, 1.22, 11.97], [5.48, 3.31, 12.06], [9.13, 3.31, 12.06], [1.83, 3.31, 12.06], [8.97, 5.39, 12.15], [1.98, 5.39, 12.15], [5.48, 1.22, 12.24], [10.95, 7.36, 12.94], [7.46, 11.54, 13.02], [3.49, 11.54, 13.02], [7.3, 9.46, 13.12], [3.65, 9.46, 13.12], [10.95, 9.46, 13.12], [7.15, 7.36, 13.2], [3.8, 7.36, 13.2], [10.95, 11.54, 13.3], [5.48, 12.27, 14.17], [5.48, 6.13, 14.17], [1.83, 0.43, 14.17], [9.13, 6.58, 14.17], [9.13, 0.43, 14.17], [1.83, 6.58, 14.17], [5.48, 3.69, 14.17], [5.48, 9.84, 14.17], [1.83, 2.97, 14.17], [9.13, 9.12, 14.17], [9.13, 2.97, 14.17], [1.83, 9.12, 14.17], [10.95, 5.39, 15.04], [3.8, 1.22, 15.14], [7.15, 1.22, 15.14], [10.95, 3.31, 15.22], [3.65, 3.31, 15.22], [7.3, 3.31, 15.22], [3.49, 5.39, 15.32], [7.46, 5.39, 15.32], [10.95, 1.22, 15.4], [5.48, 7.36, 16.1], [1.98, 11.54, 16.19], [8.97, 11.54, 16.19], [1.83, 9.46, 16.28], [9.13, 9.46, 16.28], [5.48, 9.46, 16.28], [1.67, 7.36, 16.37], [9.28, 7.36, 16.37], [5.48, 11.54, 16.46], [10.95, 12.27, 17.33], [10.95, 6.13, 17.33], [7.3, 0.43, 17.33], [3.65, 6.58, 17.33], [3.65, 0.43, 17.33], [7.3, 6.58, 17.33], [10.95, 3.69, 17.33], [10.95, 9.84, 17.33], [7.3, 2.97, 17.33], [3.65, 9.12, 17.33], [3.65, 2.97, 17.33], [7.3, 9.12, 17.33], [5.48, 5.39, 18.2], [9.28, 1.22, 18.3], [1.67, 1.22, 18.3], [5.48, 3.31, 18.38], [9.13, 3.31, 18.39], [1.83, 3.31, 18.39], [8.97, 5.39, 18.48], [1.98, 5.39, 18.48], [5.48, 1.22, 18.56], [10.95, 7.36, 19.26], [7.46, 11.54, 19.35], [3.49, 11.54, 19.35], [7.3, 9.46, 19.44], [3.65, 9.46, 19.44], [10.95, 9.46, 19.44], [7.15, 7.36, 19.53], [3.8, 7.36, 19.53], [10.93, 11.54, 19.59], [5.46, 12.26, 20.41], [5.47, 6.13, 20.45], [1.83, 0.43, 20.42], [9.15, 6.59, 20.45], [9.11, 0.42, 20.43], [1.83, 6.61, 20.41], [5.52, 3.71, 20.49], [5.47, 9.84, 20.5], [1.82, 2.97, 20.49], [9.13, 9.15, 20.53], [9.1, 2.95, 20.47], [1.83, 9.14, 20.46], [10.95, 5.35, 21.25], [3.82, 1.23, 21.37], [7.11, 1.19, 21.41], [10.93, 3.25, 21.51], [3.65, 3.35, 21.47], [7.34, 3.31, 21.53], [3.53, 5.44, 21.54], [7.47, 5.39, 21.74], [10.91, 1.14, 21.58], [5.46, 7.26, 22.43], [2.07, 11.54, 22.4], [8.95, 11.7, 22.61], [1.81, 9.47, 22.62], [9.18, 9.51, 22.65], [5.4, 9.46, 22.6], [1.6, 7.37, 22.55], [9.32, 7.3, 22.72], [5.46, 11.61, 22.75], [0.13, 12.29, 23.46], [0.08, 5.98, 23.41], [7.21, 0.34, 23.45], [3.52, 6.68, 23.48], [3.6, 0.49, 23.44], [7.3, 6.87, 23.48], [10.56, 3.68, 23.51], [0.02, 10.0, 23.53], [7.43, 2.76, 23.6], [3.63, 9.0, 23.53], [3.95, 2.97, 23.52], [7.29, 9.1, 23.35], [5.4, 5.47, 24.93], [10.11, 1.26, 25.3], [1.71, 1.46, 23.8], [5.64, 3.34, 24.55], [9.19, 3.29, 25.0], [1.98, 3.29, 24.59], [10.08, 5.4, 25.47], [2.04, 5.21, 24.03], [5.33, 1.19, 25.07], [9.77, 1.28, 47.99], [8.47, 3.33, 48.0], [7.05, 11.52, 46.08], [0.25, 1.27, 46.08], [9.79, 1.27, 44.14], [8.46, 11.52, 44.14], [7.05, 11.51, 42.19], [0.24, 1.27, 42.19], [9.79, 1.27, 40.25], [8.46, 11.51, 40.25], [1.57, 11.51, 38.3], [0.24, 1.27, 38.3], [9.79, 1.27, 36.36], [8.46, 11.51, 36.36], [7.05, 11.51, 34.41], [0.24, 1.27, 34.41], [9.79, 1.27, 32.47], [8.46, 11.51, 32.47], [7.03, 11.5, 30.51], [0.26, 1.26, 30.52], [9.73, 1.2, 28.65], [8.43, 11.46, 28.55], [7.36, 11.43, 26.39], [0.1, 1.16, 26.67], [10.65, 1.28, 49.25], [7.61, 3.33, 49.22], [4.29, 1.28, 47.99], [3.0, 3.33, 48.0], [1.57, 11.52, 46.08], [5.72, 1.27, 46.08], [4.32, 1.27, 44.14], [2.98, 11.52, 44.14], [1.57, 11.51, 42.19], [5.72, 1.27, 42.19], [4.31, 1.27, 40.25], [2.98, 11.51, 40.25], [7.05, 11.51, 38.3], [5.72, 1.27, 38.3], [4.31, 1.27, 36.36], [2.98, 11.51, 36.36], [1.57, 11.51, 34.41], [5.72, 1.27, 34.41], [4.31, 1.27, 32.47], [2.98, 11.51, 32.47], [1.61, 11.52, 30.49], [5.69, 1.25, 30.48], [4.33, 1.25, 28.47], [2.92, 11.53, 28.44], [1.68, 11.55, 26.35], [5.95, 1.11, 26.63], [5.17, 1.28, 49.25], [2.13, 3.33, 49.22], [9.77, 5.38, 47.99], [8.47, 7.43, 48.0], [7.05, 3.32, 46.08], [0.25, 5.37, 46.08], [9.79, 5.37, 44.14], [8.46, 3.32, 44.14], [7.05, 3.32, 42.19], [0.24, 5.37, 42.19], [9.79, 5.37, 40.25], [8.46, 3.32, 40.25], [1.57, 3.32, 38.3], [0.24, 5.37, 38.3], [9.79, 5.37, 36.36], [8.46, 3.32, 36.36], [7.05, 3.32, 34.41], [0.24, 5.37, 34.41], [9.79, 5.37, 32.47], [8.46, 3.32, 32.47], [6.99, 3.32, 30.57], [0.28, 5.38, 30.56], [9.75, 5.44, 28.72], [8.51, 3.33, 28.74], [7.2, 3.34, 26.79], [0.13, 5.5, 26.76], [10.65, 5.38, 49.25], [7.61, 7.43, 49.22], [4.29, 5.38, 47.99], [3.0, 7.43, 48.0], [1.57, 3.32, 46.08], [5.72, 5.37, 46.08], [4.32, 5.37, 44.14], [2.98, 3.32, 44.14], [1.57, 3.32, 42.19], [5.72, 5.37, 42.19], [4.31, 5.37, 40.25], [2.98, 3.32, 40.25], [7.05, 3.32, 38.3], [5.72, 5.37, 38.3], [4.31, 5.37, 36.36], [2.98, 3.32, 36.36], [1.57, 3.32, 34.41], [5.72, 5.37, 34.41], [4.31, 5.37, 32.47], [2.98, 3.32, 32.47], [1.61, 3.32, 30.53], [5.67, 5.39, 30.46], [4.32, 5.39, 28.43], [3.0, 3.31, 28.55], [1.26, 3.31, 26.99], [5.93, 5.54, 26.56], [5.17, 5.38, 49.25], [2.13, 7.43, 49.22], [9.77, 9.48, 47.99], [8.47, 11.53, 48.0], [7.05, 7.42, 46.08], [0.25, 9.47, 46.08], [9.79, 9.47, 44.14], [8.46, 7.42, 44.14], [7.05, 7.42, 42.19], [0.24, 9.46, 42.19], [9.79, 9.46, 40.25], [8.46, 7.41, 40.25], [1.57, 7.42, 38.3], [0.24, 9.46, 38.3], [9.79, 9.46, 36.36], [8.46, 7.41, 36.36], [7.05, 7.42, 34.41], [0.24, 9.46, 34.41], [9.79, 9.46, 32.47], [8.46, 7.41, 32.47], [7.02, 7.44, 30.52], [0.27, 9.47, 30.53], [9.82, 9.47, 28.59], [8.44, 7.47, 28.59], [7.34, 7.51, 26.47], [0.59, 9.49, 26.93], [10.65, 9.48, 49.25], [7.61, 11.53, 49.22], [4.29, 9.48, 47.99], [3.0, 11.53, 48.0], [1.57, 7.42, 46.08], [5.72, 9.47, 46.08], [4.32, 9.47, 44.14], [2.98, 7.42, 44.14], [1.57, 7.42, 42.19], [5.72, 9.46, 42.19], [4.31, 9.46, 40.25], [2.98, 7.41, 40.25], [7.05, 7.42, 38.3], [5.72, 9.46, 38.3], [4.31, 9.46, 36.36], [2.98, 7.41, 36.36], [1.57, 7.42, 34.41], [5.72, 9.46, 34.41], [4.31, 9.46, 32.47], [2.98, 7.41, 32.47], [1.62, 7.43, 30.49], [5.67, 9.47, 30.5], [4.28, 9.48, 28.52], [2.93, 7.44, 28.45], [1.68, 7.42, 26.38], [6.07, 9.49, 26.95], [5.17, 9.48, 49.25], [2.13, 11.53, 49.22]], "relaxed_positions_A": [[0.0, 7.53, 6.75], [7.44, 11.44, 6.89], [3.52, 11.44, 6.89], [7.31, 9.43, 7.01], [3.65, 9.43, 7.01], [0.0, 9.55, 7.0], [7.19, 7.41, 6.93], [3.77, 7.41, 6.93], [0.0, 11.55, 7.04], [5.48, 12.14, 8.04], [5.48, 6.19, 7.96], [1.87, 0.41, 8.0], [9.17, 6.72, 8.0], [9.09, 0.41, 8.0], [1.79, 6.72, 7.99], [5.48, 3.89, 7.96], [5.48, 9.77, 8.04], [1.84, 2.77, 7.93], [9.14, 9.14, 8.03], [9.12, 2.77, 7.93], [1.82, 9.14, 8.03], [0.0, 5.42, 8.7], [3.88, 1.17, 8.85], [7.08, 1.17, 8.85], [0.0, 3.27, 8.8], [3.65, 3.32, 8.81], [7.31, 3.32, 8.81], [3.41, 5.46, 8.98], [7.54, 5.46, 8.98], [0.0, 1.11, 9.11], [5.48, 7.32, 9.85], [2.02, 11.57, 9.94], [8.94, 11.57, 9.93], [1.83, 9.49, 10.08], [9.12, 9.49, 10.08], [5.48, 9.43, 10.1], [1.65, 7.37, 10.12], [9.31, 7.37, 10.12], [5.48, 11.51, 10.22], [0.0, 0.02, 11.04], [0.0, 6.08, 11.03], [7.3, 0.5, 11.04], [3.64, 6.53, 11.04], [3.66, 0.5, 11.04], [7.32, 6.53, 11.03], [0.0, 3.68, 10.98], [0.0, 9.89, 11.04], [7.3, 3.0, 10.99], [3.65, 9.08, 11.05], [3.65, 3.0, 10.99], [7.31, 9.08, 11.05], [5.48, 5.39, 11.88], [9.28, 1.22, 11.97], [1.67, 1.22, 11.97], [5.48, 3.31, 12.06], [9.13, 3.31, 12.06], [1.83, 3.31, 12.06], [8.97, 5.39, 12.15], [1.98, 5.39, 12.15], [5.48, 1.22, 12.24], [10.95, 7.36, 12.94], [7.46, 11.54, 13.02], [3.49, 11.54, 13.02], [7.3, 9.46, 13.12], [3.65, 9.46, 13.12], [10.95, 9.46, 13.12], [7.15, 7.36, 13.2], [3.8, 7.36, 13.2], [10.95, 11.54, 13.3], [5.48, 12.27, 14.17], [5.48, 6.13, 14.17], [1.83, 0.43, 14.17], [9.13, 6.58, 14.17], [9.13, 0.43, 14.17], [1.83, 6.58, 14.17], [5.48, 3.69, 14.17], [5.48, 9.84, 14.17], [1.83, 2.97, 14.17], [9.13, 9.12, 14.17], [9.13, 2.97, 14.17], [1.83, 9.12, 14.17], [10.95, 5.39, 15.04], [3.8, 1.22, 15.14], [7.15, 1.22, 15.14], [10.95, 3.31, 15.22], [3.65, 3.31, 15.22], [7.3, 3.31, 15.22], [3.49, 5.39, 15.32], [7.46, 5.39, 15.32], [10.95, 1.22, 15.4], [5.48, 7.36, 16.1], [1.98, 11.54, 16.19], [8.97, 11.54, 16.19], [1.83, 9.46, 16.28], [9.13, 9.46, 16.28], [5.48, 9.46, 16.28], [1.67, 7.36, 16.37], [9.28, 7.36, 16.37], [5.48, 11.54, 16.46], [10.95, 12.27, 17.33], [10.95, 6.13, 17.33], [7.3, 0.43, 17.33], [3.65, 6.58, 17.33], [3.65, 0.43, 17.33], [7.3, 6.58, 17.33], [10.95, 3.69, 17.33], [10.95, 9.84, 17.33], [7.3, 2.97, 17.33], [3.65, 9.12, 17.33], [3.65, 2.97, 17.33], [7.3, 9.12, 17.33], [5.48, 5.39, 18.2], [9.28, 1.22, 18.3], [1.67, 1.22, 18.3], [5.48, 3.31, 18.38], [9.13, 3.31, 18.39], [1.83, 3.31, 18.39], [8.97, 5.39, 18.48], [1.98, 5.39, 18.48], [5.48, 1.22, 18.56], [10.95, 7.36, 19.26], [7.46, 11.54, 19.35], [3.49, 11.54, 19.35], [7.3, 9.46, 19.44], [3.65, 9.46, 19.44], [10.95, 9.46, 19.44], [7.15, 7.36, 19.53], [3.8, 7.36, 19.53], [10.94, 11.53, 19.6], [5.46, 12.26, 20.45], [5.48, 6.11, 20.49], [1.82, 0.45, 20.47], [9.14, 6.59, 20.49], [9.11, 0.43, 20.46], [1.83, 6.61, 20.46], [5.53, 3.69, 20.5], [5.47, 9.83, 20.51], [1.82, 2.96, 20.5], [9.13, 9.16, 20.54], [9.1, 2.95, 20.46], [1.83, 9.14, 20.49], [10.97, 5.34, 21.26], [3.83, 1.23, 21.42], [7.12, 1.19, 21.45], [10.93, 3.25, 21.57], [3.65, 3.35, 21.52], [7.36, 3.31, 21.59], [3.54, 5.43, 21.58], [7.45, 5.4, 21.76], [10.9, 1.15, 21.62], [5.46, 7.26, 22.48], [2.06, 11.54, 22.47], [8.95, 11.69, 22.65], [1.81, 9.46, 22.67], [9.18, 9.51, 22.68], [5.4, 9.45, 22.63], [1.6, 7.37, 22.63], [9.3, 7.32, 22.74], [5.46, 11.59, 22.78], [0.11, 12.33, 23.54], [0.04, 5.95, 23.48], [7.21, 0.35, 23.52], [3.51, 6.66, 23.58], [3.6, 0.48, 23.53], [7.3, 6.84, 23.55], [10.19, 3.78, 23.41], [0.01, 10.0, 23.57], [7.37, 2.75, 23.66], [3.63, 9.02, 23.57], [4.06, 2.96, 23.57], [7.28, 9.09, 23.4], [5.41, 5.48, 25.04], [10.13, 1.31, 25.36], [1.7, 1.61, 23.69], [5.67, 3.33, 24.71], [9.13, 3.29, 25.07], [2.24, 3.26, 24.76], [10.07, 5.35, 25.55], [2.01, 5.09, 23.96], [5.31, 1.15, 25.19], [9.77, 1.27, 48.1], [8.47, 3.32, 48.11], [7.05, 11.52, 46.19], [0.25, 1.27, 46.19], [9.79, 1.27, 44.24], [8.46, 11.51, 44.24], [7.05, 11.51, 42.3], [0.24, 1.26, 42.3], [9.79, 1.26, 40.35], [8.46, 11.51, 40.35], [1.57, 11.51, 38.41], [0.24, 1.26, 38.41], [9.79, 1.26, 36.46], [8.46, 11.51, 36.46], [7.05, 11.51, 34.52], [0.24, 1.26, 34.52], [9.79, 1.26, 32.57], [8.46, 11.51, 32.57], [7.04, 11.49, 30.62], [0.26, 1.25, 30.63], [9.75, 1.21, 28.73], [8.46, 11.45, 28.7], [7.37, 11.44, 26.54], [0.11, 1.18, 26.75], [10.65, 1.28, 49.36], [7.61, 3.33, 49.33], [4.29, 1.27, 48.1], [3.0, 3.32, 48.11], [1.57, 11.52, 46.19], [5.73, 1.27, 46.19], [4.32, 1.27, 44.24], [2.98, 11.51, 44.24], [1.57, 11.51, 42.3], [5.72, 1.26, 42.3], [4.31, 1.26, 40.35], [2.98, 11.51, 40.35], [7.05, 11.51, 38.41], [5.72, 1.26, 38.41], [4.31, 1.26, 36.46], [2.98, 11.51, 36.46], [1.57, 11.51, 34.52], [5.72, 1.26, 34.52], [4.31, 1.26, 32.57], [2.98, 11.51, 32.57], [1.61, 11.52, 30.59], [5.69, 1.24, 30.59], [4.33, 1.26, 28.59], [2.92, 11.54, 28.55], [1.71, 11.58, 26.42], [5.91, 1.08, 26.76], [5.17, 1.28, 49.36], [2.14, 3.33, 49.33], [9.77, 5.37, 48.1], [8.47, 7.42, 48.11], [7.05, 3.32, 46.19], [0.25, 5.37, 46.19], [9.79, 5.36, 44.24], [8.46, 3.32, 44.24], [7.05, 3.31, 42.3], [0.24, 5.36, 42.3], [9.79, 5.36, 40.35], [8.46, 3.31, 40.35], [1.57, 3.31, 38.41], [0.24, 5.36, 38.41], [9.79, 5.36, 36.46], [8.46, 3.31, 36.46], [7.05, 3.31, 34.52], [0.24, 5.36, 34.52], [9.79, 5.36, 32.57], [8.46, 3.31, 32.57], [6.98, 3.32, 30.68], [0.28, 5.38, 30.67], [9.77, 5.41, 28.8], [8.52, 3.32, 28.88], [7.18, 3.33, 26.92], [0.13, 5.46, 26.84], [10.65, 5.38, 49.36], [7.61, 7.42, 49.33], [4.29, 5.37, 48.1], [3.0, 7.42, 48.11], [1.57, 3.32, 46.19], [5.73, 5.37, 46.19], [4.32, 5.36, 44.24], [2.98, 3.32, 44.24], [1.57, 3.31, 42.3], [5.72, 5.36, 42.3], [4.31, 5.36, 40.35], [2.98, 3.31, 40.35], [7.05, 3.31, 38.41], [5.72, 5.36, 38.41], [4.31, 5.36, 36.46], [2.98, 3.31, 36.46], [1.57, 3.31, 34.52], [5.72, 5.36, 34.52], [4.31, 5.36, 32.57], [2.98, 3.31, 32.57], [1.6, 3.31, 30.64], [5.68, 5.39, 30.57], [4.31, 5.37, 28.53], [2.99, 3.31, 28.69], [1.29, 3.3, 27.08], [5.91, 5.55, 26.68], [5.17, 5.38, 49.36], [2.14, 7.42, 49.33], [9.77, 9.47, 48.1], [8.47, 11.52, 48.11], [7.05, 7.42, 46.19], [0.25, 9.47, 46.19], [9.79, 9.46, 44.24], [8.46, 7.41, 44.24], [7.05, 7.41, 42.3], [0.24, 9.46, 42.3], [9.79, 9.46, 40.35], [8.46, 7.41, 40.35], [1.57, 7.41, 38.41], [0.24, 9.46, 38.41], [9.79, 9.46, 36.46], [8.46, 7.41, 36.46], [7.05, 7.41, 34.52], [0.24, 9.46, 34.52], [9.79, 9.46, 32.57], [8.46, 7.41, 32.57], [7.03, 7.44, 30.62], [0.29, 9.46, 30.64], [9.85, 9.46, 28.66], [8.48, 7.46, 28.72], [7.35, 7.5, 26.59], [0.64, 9.47, 27.0], [10.65, 9.47, 49.36], [7.61, 11.52, 49.33], [4.29, 9.47, 48.1], [3.0, 11.52, 48.11], [1.57, 7.42, 46.19], [5.73, 9.47, 46.19], [4.32, 9.46, 44.24], [2.98, 7.41, 44.24], [1.57, 7.41, 42.3], [5.72, 9.46, 42.3], [4.31, 9.46, 40.35], [2.98, 7.41, 40.35], [7.05, 7.41, 38.41], [5.72, 9.46, 38.41], [4.31, 9.46, 36.46], [2.98, 7.41, 36.46], [1.57, 7.41, 34.52], [5.72, 9.46, 34.52], [4.31, 9.46, 32.57], [2.98, 7.41, 32.57], [1.62, 7.42, 30.59], [5.68, 9.47, 30.61], [4.25, 9.48, 28.61], [2.93, 7.42, 28.55], [1.71, 7.36, 26.44], [6.1, 9.49, 27.11], [5.17, 9.47, 49.36], [2.14, 11.52, 49.33]], "largest_force_eV_per_A": 0.062}, "notes_on_the_results": {"warnings": ["Alone, the slab of SiGe has states deep in its gap, as a face that isn't fully reconstructed does. Its bare levels, the dipole and the work may therefore be far from a real surface's, and so may the line-up where the crystals hardly bond.", "The joined cell has rearranged, moving an atom of O in GdInO₃ by 1.3 Å, and another search could end elsewhere."]}, "run_times": ["structure search with the learned potential PET-MAD and D3 (336 atoms): 851 s on 16 vCPUs (Intel Xeon).", "r²SCAN+rVV10 potentials and edges of a bulk crystal in our DFT code (30 atoms): 11 s on 16 vCPUs (AMD EPYC).", "HSE06 band edges of a bulk crystal in our DFT code (30 atoms): 59 s on 60 vCPUs (AMD EPYC).", "r²SCAN+rVV10 potentials and edges of a bulk crystal in our DFT code (2 atoms): 3 s on 16 vCPUs (AMD EPYC).", "HSE06 band edges of a bulk crystal in our DFT code (2 atoms): 4 s on 16 vCPUs (AMD EPYC).", "r²SCAN+rVV10 relaxation of a slab in our DFT code, 2 runs (336 atoms): 6,436 to 7,044 s each on 60 vCPUs (Intel Xeon).", "r²SCAN+rVV10 single point of a slab in our DFT code (336 atoms): 1,903 s on 60 vCPUs (Intel Xeon).", "r²SCAN+rVV10 relaxation of a slab in our DFT code (180 atoms): 3,047 s on 16 vCPUs (Intel Xeon).", "r²SCAN+rVV10 single point of a slab in our DFT code (180 atoms): 987 s on 16 vCPUs (Intel Xeon).", "r²SCAN+rVV10 relaxation of a slab in our DFT code (156 atoms): 237 s on 16 vCPUs (Intel Xeon).", "r²SCAN+rVV10 single point of a slab in our DFT code (156 atoms): 116 s on 16 vCPUs (Intel Xeon)."]}